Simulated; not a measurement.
{"series": "The cleavage of fcc Cu, with Be on Cu sites, 1 in 4 cells", "what_changes": "the plane", "about": "These values are gathered from the members' own records, and the series may have further members that aren't given here. A pair of members is compared in the methods that have both. The methods disagree on it if two put it in opposite orders, each by more than any stated margin, and it's otherwise too close to tell if one is within that margin. Signs are counted likewise. A percentage is null where the mean size is within the margin. Agreement between methods doesn't show that they're right.", "quantities": [{"quantity": "the change in the relaxed work of separation, in eV for each guest", "methods_and_checks": ["The work of separation is the energy to part the crystal at a cut, per unit area, and so is the sum of the two new faces' energies. The rigid one moves the two sides apart with no atom relaxed, and the traction is its slope with the opening. The relaxed work's change for each guest is the guest's energy on the new face less that in the crystal, which is the segregation energy in Rice and Wang's theory of embrittlement. A negative one weakens the crystal. The number of guests is fixed, as in a fast fracture, and every cell is neutral. r²SCAN relaxed a member in VASP 6.6.1 (a patched build), and any other functional is a single point on its structures, strained to its own lattice but for HSE06 and r²SCAN+rVV10. On the cases calculated so far, the main method missed its check against published measurements, most of them taken from abstracts or at second hand: against solutes' measured enthalpies of segregation to elements' surfaces, the sign was right in 63 of 69. The size was off by 85% (0.33 eV) at the median of 30, and typically 1.7 times the measured one, and the order was right in 87% of the pairs whose measurements differ by over 30%."], "members": [{"member": "(1 1 1)", "r2SCAN": 0.11, "PBEsol": 0.12, "RPBE": 0.19, "r2SCAN+rVV10": 0.06}, {"member": "(1 0 0)", "r2SCAN": 0.06, "PBEsol": 0.07, "RPBE": 0.16, "r2SCAN+rVV10": 0.02}], "agreement": {"margin": 0.03, "all methods": {"on_each_member's_sign": {"agree": 1, "disagree": 0, "too_close_to_tell": 1}, "on_each_pair's_order": {"agree": 0, "disagree": 0, "too_close_to_tell": 1}}, "PBEsol against r2SCAN": {"on_each_member's_sign": {"agree": 2, "disagree": 0}, "on_each_pair's_order": {"agree": 1, "disagree": 0}, "mean_difference": 0.01, "mean_absolute_difference_as_percent_of_the_mean_size": 11.8, "mean_absolute_difference_in_changes_between_members_as_percent_of_their_mean_size": 0.0}, "RPBE against r2SCAN": {"on_each_member's_sign": {"agree": 2, "disagree": 0}, "on_each_pair's_order": {"agree": 0, "disagree": 0, "too_close_to_tell": 1}, "mean_difference": 0.09, "mean_absolute_difference_as_percent_of_the_mean_size": 105.9, "mean_absolute_difference_in_changes_between_members_as_percent_of_their_mean_size": 40.0}, "r2SCAN+rVV10 against r2SCAN": {"on_each_member's_sign": {"agree": 1, "disagree": 0, "too_close_to_tell": 1}, "on_each_pair's_order": {"agree": 1, "disagree": 0}, "mean_difference": -0.045, "mean_absolute_difference_as_percent_of_the_mean_size": 52.9, "mean_absolute_difference_in_changes_between_members_as_percent_of_their_mean_size": 20.0}}}, {"quantity": "the change in the peak of the rigid traction, in per cent", "methods_and_checks": ["The work of separation is the energy to part the crystal at a cut, per unit area, and so is the sum of the two new faces' energies. The rigid one moves the two sides apart with no atom relaxed, and the traction is its slope with the opening. The relaxed work's change for each guest is the guest's energy on the new face less that in the crystal, which is the segregation energy in Rice and Wang's theory of embrittlement. A negative one weakens the crystal. The number of guests is fixed, as in a fast fracture, and every cell is neutral. r²SCAN relaxed a member in VASP 6.6.1 (a patched build), and any other functional is a single point on its structures, strained to its own lattice but for HSE06 and r²SCAN+rVV10. On the cases calculated so far, the main method missed its check against published measurements, most of them taken from abstracts or at second hand: against solutes' measured enthalpies of segregation to elements' surfaces, the sign was right in 63 of 69. The size was off by 85% (0.33 eV) at the median of 30, and typically 1.7 times the measured one, and the order was right in 87% of the pairs whose measurements differ by over 30%."], "members": [{"member": "(1 1 1)", "r2SCAN": 4.1, "PBEsol": 2.7, "RPBE": 6.5, "r2SCAN+rVV10": 2.9}, {"member": "(1 0 0)", "r2SCAN": 1.5, "PBEsol": 0.4, "RPBE": 4.4, "r2SCAN+rVV10": 0.7}], "agreement": {"margin": 1.0, "all methods": {"on_each_member's_sign": {"agree": 1, "disagree": 0, "too_close_to_tell": 1}, "on_each_pair's_order": {"agree": 1, "disagree": 0}}, "PBEsol against r2SCAN": {"on_each_member's_sign": {"agree": 1, "disagree": 0, "too_close_to_tell": 1}, "on_each_pair's_order": {"agree": 1, "disagree": 0}, "mean_difference": -1.25, "mean_absolute_difference_as_percent_of_the_mean_size": 44.6, "mean_absolute_difference_in_changes_between_members_as_percent_of_their_mean_size": 11.5}, "RPBE against r2SCAN": {"on_each_member's_sign": {"agree": 2, "disagree": 0}, "on_each_pair's_order": {"agree": 1, "disagree": 0}, "mean_difference": 2.65, "mean_absolute_difference_as_percent_of_the_mean_size": 94.6, "mean_absolute_difference_in_changes_between_members_as_percent_of_their_mean_size": 19.2}, "r2SCAN+rVV10 against r2SCAN": {"on_each_member's_sign": {"agree": 1, "disagree": 0, "too_close_to_tell": 1}, "on_each_pair's_order": {"agree": 1, "disagree": 0}, "mean_difference": -1.0, "mean_absolute_difference_as_percent_of_the_mean_size": 35.7, "mean_absolute_difference_in_changes_between_members_as_percent_of_their_mean_size": 15.4}}}]}